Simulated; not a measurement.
{"formula": "IrAl2", "space_group": "Cmcm", "property": "orbital make-up of the electronic states", "method": {"name": "r²SCAN, with Löwdin's projections of the states", "program": "our DFT code", "known_error": "In our tests on 61 crystals, our DFT code and VASP agreed within 0.05 eV on a centre and 1 point on a share nine times in ten, but another choice of orbitals often changes a share by 10 to 60% of itself, and typically moves a centre by 0.1 eV, or by 0.3 for an early metal's d and 0.7 for a metal's p."}, "notes": ["Our DFT code projects the states on free atoms' orbitals, made orthogonal by Löwdin's method, and our own script averages over energy, so counts and shares are approximate.", "A shell's centre is the mean energy of the middle 80% of its filled states, over all its element's atoms, and its marks are the means around their 10% and 90% points. Its count includes its share of the bonds, so a formally empty shell has one too.", "Energies are from the Fermi level, and states are counted down to −12 eV, or −17 for Al 3p. A shell may have gaps between its marks, so its centre is a mean and needn't be a level. Weight in a distant band can pull a mark far out, and the centre too.", "Densities of states are of both spins, and are converged to about 5%, except beside narrow peaks and in dips. Those at the Fermi level are averaged over about 0.1 eV, so beside a steep edge they take in its tail.", "The rest of the states lies in shells that aren't named, such as most elements' outer s, or in no orbital, as between the atoms. Most metals' empty p shells aren't projected on, so their neighbours' counts and shares take in part of that weight.", "These states are calculated without spin–orbit coupling, which would split Ir 5d."], "values": {"filled_shells": {"Ir 5d": {"electrons_per_atom": 8.2, "centre_eV": -3.38, "lower_mark_eV": -5.6, "upper_mark_eV": -1.6}, "Al 3p": {"electrons_per_atom": 2.1, "centre_eV": -4.19, "lower_mark_eV": -8.3, "upper_mark_eV": -0.8}}, "states_at_the_fermi_level_per_eV_per_atom": 0.17, "mean_states_per_eV_per_atom_in_ranges_from_the_fermi_level": {"−1.5 to 0 eV": 0.38, "−0.3 to 0 eV": 0.2, "0 to 0.3 eV": 0.16, "0 to 1.5 eV": 0.2}, "shares_at_the_fermi_level_percent": {"Al 3p": 52, "Ir 5d": 34, "the rest": 15}, "states_at_the_fermi_level_per_eV_per_atom_of_its_element": {"Ir 5d": 0.17, "Al 3p": 0.13}}, "structure": {"cell": {"a": 3.926, "b": 12.952, "c": 10.687}, "sites": [["Ir", "4c", 0, 0.1453, 0.25], ["Ir", "8f", 0, 0.3589, 0.1215], ["Al", "4c", 0, 0.761, 0.25], ["Al", "4c", 0, 0.957, 0.25], ["Al", "8f", 0, 0.1793, 0.0149], ["Al", "8f", 0, 0.441, 0.6075]], "relaxed_in": "r²SCAN", "starting_structure": "a guess, made by putting other elements into another crystal's structure, and relaxing or resizing it with learned potentials"}, "ground_state": {"method": "r²SCAN", "program": "our DFT code", "energy_above_hull_meV_per_atom": 0, "magnetic_order": "none"}, "notes_on_the_results": {"notes": ["Within 1.5 eV of the Fermi level the density of states, per eV and atom and averaged over about 0.1 eV, is highest (0.50) at −1.15 eV. Within 1.5 eV of the Fermi level it is lowest (0.15) at +0.40 eV."]}, "run_times": {"this_property": ["Our DFT code, r²SCAN single point with density of states (18 atoms, 400 k-points, 1,944-point k-mesh for the density of states): 44 s on 16 vCPUs (AMD EPYC)."]}}